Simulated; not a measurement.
{"subject": "Segregation of P to the Σ7 (321)[-111] symmetric tilt boundary of Ir (fcc)", "series": ["Guests at the Σ7 (321)[-111] symmetric tilt boundary of Ir (fcc), in which the guest changes", "P at the grain boundaries of Ir (fcc), in which the boundary changes", "P at the Σ7 (321)[-111] symmetric tilt boundary of fcc metals, in which the host changes"], "method": "Plane-wave PAW r²SCAN, at a cutoff of 570 eV, with no spin–orbit coupling, zero-point energy or entropy. The periodic cell has 144 sites and one guest for every 0.83 nm² of the boundary, 8.6 Å from its images. Its size is fixed, and its second boundary, whose atoms are held, is 12.6 Å away. The learned potential PET-MAD proposed forms at the boundary from 62 starts. r²SCAN relaxed 8 of those forms, mostly the likeliest to be lowest. The perfect crystal, in a cell of 108 sites, was searched likewise. The starts had the guest both on sites and in holes, and an atom that it replaces goes to the perfect crystal. A guest beside a vacancy wasn't tried, and a large one may lie lower there. Relaxations ran to 0.015 eV/Å, looser than the program's default, on 5 k-points with a Gaussian smearing of 0.25 eV. Each energy is a single point on 29 k-points, at a smearing of 0.15 eV, with a search for lower electronic states, extrapolated to no smearing. In those the program solves a few k-points and interpolates to the rest, which isn't its default, and the search's trials take a coarser mesh. The other cells' meshes are about as dense. The other methods are such single points on r²SCAN's lowest structures, scaled to their own volume of Ir: PBEsol (330 eV, lengths × 0.9959) and RPBE (330 eV, lengths × 1.011). Neighbours are an element's atoms up to 1.25 times as far as its nearest. A segregation energy is a form's energy less that of the guest's lowest form in the perfect crystal, so a negative one means that the boundary binds it. Whether the guest would dissolve or precipitate isn't tested.", "known_errors": "In our tests on 14 cases in metals, twice the area moved the lowest segregation energy by 0.04 eV on average (6% of the mean size, and at most 0.20 eV), and the change in the work of separation by 0.05 eV on average (5% of the mean size, and at most 0.39 eV). Harder searches on other potentials found a form over 0.05 eV lower, in the bulk or at the boundary, in none of 40 random cases, and on the faces in 1 of 40.", "lab_check": "This sort missed its lab check, of segregation energies in metals. Differences between guests' enthalpies in one metal were off by 0.43 eV, or 139% of their measured size. The median of three of our higher-energy boundaries stood for a polycrystal. Ours is the lowest site's energy at 0 K, while a measurement is made hot, and averages over many sites.", "clean_boundary": {"method": "r²SCAN", "crystal": "fcc", "sigma": 7, "disorientation_deg": 38.21, "energy_J_m2": 1.521, "excess_volume_A": 0.28, "work_of_separation_J_m2": 4.77, "roomiest_hole_radius_A": 2.17, "roomiest_hole_radius_in_the_bulk_A": 1.92, "repeat_in_coincidence_cells": 1, "found_by": "A search of 1,725 trials on interatomic potentials, ranked by the learned PET-MAD, varied the grains' slide, the boundary's number of atoms and its repeat, at the crystal's composition. r²SCAN relaxed the lowest candidates, and this is the lowest of those that ended soundly, or the simplest that ties with it."}, "in_the_perfect_crystal": [{"form": "in place of Ir", "r²SCAN": {"site_without_the_guest": {"neighbours": "12 Ir at a mean 2.72 Å", "Voronoi_volume_A3": 14.2}, "guest_off_that_site_A": 0.43, "guest_to_neighbours_A": {"Ir": [2.42, 2.43, 2.44, 2.45, 2.72, 2.74, 2.75, 2.76]}, "guest_Voronoi_volume_A3": 14.0, "largest_move_of_the_host_A": 0.03, "guest_Bader_charge_e": 0.17}}, {"form": "interstitial", "r²SCAN": {"nearest_site_of_the_clean_cell_A": 1.92, "guest_to_neighbours_A": {"Ir": [2.18, 2.18, 2.18, 2.18, 2.18, 2.18]}, "guest_Voronoi_volume_A3": 10.3, "largest_move_of_the_host_A": 0.26, "guest_Bader_charge_e": 0.82, "above_the_lowest_eV": 1.87}}], "at_the_boundary": [{"form": "in place of Ir, 0.4 Å from the plane (the roomiest site)", "such_places_per_nm2": 7.23, "r²SCAN": {"site_without_the_guest": {"neighbours": "10 Ir at a mean 2.72 Å", "Voronoi_volume_A3": 15.6}, "guest_off_that_site_A": 0.65, "guest_to_neighbours_A": {"Ir": [2.33, 2.38, 2.39, 2.39, 2.57, 2.87]}, "guest_Voronoi_volume_A3": 15.2, "largest_move_of_the_host_A": 0.25, "guest_Bader_charge_e": 0.24, "segregation_energy_eV": -2.0}}, {"form": "in place of Ir, 0.5 Å from the plane", "such_places_per_nm2": 7.23, "r²SCAN": {"site_without_the_guest": {"neighbours": "9 Ir at a mean 2.62 Å", "Voronoi_volume_A3": 14.7}, "guest_off_that_site_A": 0.51, "guest_to_neighbours_A": {"Ir": [2.29, 2.3, 2.31, 2.33, 2.46, 2.52]}, "guest_Voronoi_volume_A3": 13.0, "largest_move_of_the_host_A": 0.93, "guest_Bader_charge_e": 0.32, "segregation_energy_eV": -1.94}}, {"form": "interstitial, 0.5 Å from the plane", "such_places_per_nm2": 7.23, "r²SCAN": {"nearest_site_of_the_clean_cell_A": 2.13, "guest_to_neighbours_A": {"Ir": [2.27, 2.28, 2.3, 2.34, 2.35, 2.37, 2.62, 2.66, 2.68]}, "guest_Voronoi_volume_A3": 11.2, "largest_move_of_the_host_A": 0.19, "guest_Bader_charge_e": 0.3, "segregation_energy_eV": -1.91}}, {"form": "off its site, 0.8 Å from the plane, with one Ir site left empty 1.8 Å away", "such_places_per_nm2": 7.23, "r²SCAN": {"site_without_the_guest": {"neighbours": "11 Ir at a mean 2.70 Å", "Voronoi_volume_A3": 14.7}, "guest_off_that_site_A": 1.82, "guest_to_neighbours_A": {"Ir": [2.28, 2.33, 2.34, 2.37, 2.44, 2.48, 2.51]}, "guest_Voronoi_volume_A3": 13.7, "largest_move_of_the_host_A": 0.15, "guest_Bader_charge_e": 0.24, "segregation_energy_eV": -1.49}}, {"form": "in place of Ir, 1.0 Å from the plane", "such_places_per_nm2": 7.23, "r²SCAN": {"site_without_the_guest": {"neighbours": "11 Ir at a mean 2.73 Å", "Voronoi_volume_A3": 15.2}, "guest_off_that_site_A": 0.91, "guest_to_neighbours_A": {"Ir": [2.27, 2.29, 2.31, 2.32]}, "guest_Voronoi_volume_A3": 15.3, "largest_move_of_the_host_A": 0.27, "guest_Bader_charge_e": 0.28, "segregation_energy_eV": -1.31}}, {"form": "in place of Ir, 1.0 Å from the plane", "such_places_per_nm2": 7.23, "r²SCAN": {"site_without_the_guest": {"neighbours": "12 Ir at a mean 2.78 Å", "Voronoi_volume_A3": 15.1}, "guest_off_that_site_A": 1.19, "guest_to_neighbours_A": {"Ir": [2.23, 2.26, 2.31, 2.31, 2.51]}, "guest_Voronoi_volume_A3": 15.2, "largest_move_of_the_host_A": 0.27, "guest_Bader_charge_e": 0.34, "segregation_energy_eV": -0.93}}, {"form": "in place of Ir, 2.7 Å from the plane (the tightest site)", "such_places_per_nm2": 7.23, "r²SCAN": {"site_without_the_guest": {"neighbours": "12 Ir at a mean 2.70 Å", "Voronoi_volume_A3": 14.0}, "guest_off_that_site_A": 0.62, "guest_to_neighbours_A": {"Ir": [2.33, 2.36, 2.37, 2.41, 2.51, 2.52]}, "guest_Voronoi_volume_A3": 13.7, "largest_move_of_the_host_A": 0.17, "guest_Bader_charge_e": 0.24, "segregation_energy_eV": -0.33}}], "lowest_form": {"segregation_energy_eV": {"r²SCAN": -2.0, "PBEsol": -1.94, "RPBE": -1.82}, "agreement": "The methods agree on the sign. In r²SCAN, PBEsol and RPBE the boundary binds the guest. They span 0.18 eV, or 9% of the largest."}, "cohesion": {"method": "The cell is parted at the weakest cut that was found for the clean boundary (others may be as weak) by 13 Å of vacuum, with a dipole correction, and relaxed. The change in the work of separation is the guest's energy on the faces less that in its lowest form at the boundary (Rice and Wang's measure), so a positive one strengthens it and a negative one embrittles it. This is ideal brittle parting, with no plasticity, and it matters only as far as the guest gathers there. r²SCAN relaxed 4 of the potential's forms on the faces. Some places that would also draw an added Ir atom out of the perfect crystal aren't counted for an added guest.", "lab_check": "This sort passed its lab check, of the sign of a guest's effect on cohesion in metals. Most of those measurements are loose, and the size of the change is unchecked.", "with_the_guest_in_its_lowest_form_on_or_just_under_either_face": {"form": "in place of Ir, 0.2 Å beneath the outermost plane of a face", "r²SCAN": {"site_without_the_guest": {"neighbours": "6 Ir at a mean 2.62 Å"}, "guest_to_neighbours_A": {"Ir": [2.37, 2.41, 2.42, 2.47, 2.8, 2.85]}, "largest_move_of_the_host_A": 0.07, "guest_Bader_charge_e": 0.04, "change_in_work_function_eV": 0.03, "segregation_energy_eV": -3.84}, "change_in_work_of_separation_eV_per_guest": {"r²SCAN": -1.84, "PBEsol": -1.83, "RPBE": -1.68}, "at_this_coverage": {"r²SCAN": {"J_m2": -0.36, "percent_of_the_clean_work": -7.4}}, "agreement": "The methods agree on the sign. In r²SCAN, PBEsol and RPBE it lowers the work of separation of the boundary. They span 0.16 eV, or 9% of the largest."}, "with_the_guest_left_where_that_cut_finds_it": {"form": "0.2 Å beyond the outermost plane of a face, with one Ir site left empty 1.6 Å away", "r²SCAN": {"site_without_the_guest": {"neighbours": "8 Ir at a mean 2.67 Å"}, "guest_off_that_site_A": 1.59, "guest_to_neighbours_A": {"Ir": [2.23, 2.25, 2.33]}, "largest_move_of_the_host_A": 0.18, "guest_Bader_charge_e": 0.2, "change_in_work_function_eV": 0.03, "segregation_energy_eV": -2.82}, "change_in_work_of_separation_eV_per_guest": {"r²SCAN": -0.82, "PBEsol": -0.65, "RPBE": -0.73}, "at_this_coverage": {"r²SCAN": {"J_m2": -0.16, "percent_of_the_clean_work": -3.3}}, "agreement": "The methods agree on the sign. In r²SCAN, PBEsol and RPBE it lowers the work of this parting, which isn't the easiest. They span 0.17 eV, or 21% of the largest."}}, "structure": {"about": "The lowest form at the boundary, relaxed in r²SCAN, in Å, from the guest outwards. The boundary is normal to z.", "cell": [[8.88, -4.153, 0.0], [2.22, 8.306, 0.0], [0.0, 0.0, 25.233]], "atoms": "P 0.00 0.00 0.00; Ir -0.62 -1.20 1.89; Ir 1.57 1.60 0.80; Ir 0.61 -2.30 -0.13; Ir -1.58 1.78 -0.12; Ir -1.58 -0.01 -2.02; Ir -0.60 1.45 2.40; Ir 0.59 -1.46 -2.60; Ir 2.83 -1.12 -1.03; Ir -2.93 0.14 1.31; Ir 0.58 3.07 -1.05; Ir 1.61 -0.04 2.88; Ir 0.59 1.21 -3.09; Ir -1.62 -2.64 -1.55; Ir 2.81 1.48 -1.58; Ir -2.77 -2.40 0.95; Ir 1.63 -2.71 2.35; Ir 3.73 0.14 1.29; Ir -1.63 2.67 -2.57; Ir -3.86 -1.11 -1.00; Ir -0.70 -4.06 1.26; Ir -3.84 1.50 -1.54; Ir -0.61 -0.34 4.42; Ir -2.80 3.00 1.81; Ir 1.62 2.63 3.34; Ir 2.77 -0.29 -3.59; Ir 0.56 -4.13 -2.06; Ir -2.83 -1.52 3.39; Ir 3.90 -2.39 0.94; Ir -1.79 4.30 -0.50; Ir -1.65 -1.76 -4.10; Ir 2.64 -4.02 -0.48; Ir -2.83 1.16 3.89; Ir -0.59 -3.02 3.91; Ir -1.66 0.90 -4.64; Ir -0.59 4.11 2.87; Ir 2.80 -2.95 -3.06; Ir 0.55 -0.57 -5.15; Ir -3.87 -0.29 -3.58; Ir 0.56 3.87 -3.60; Ir 3.84 -1.50 3.37; Ir 5.05 1.77 -0.14; Ir -0.60 2.34 4.92; Ir 1.62 -1.82 4.91; Ir 2.79 2.38 -4.10; Ir 3.84 1.16 3.87; Ir 0.56 -3.25 -4.64; Ir 1.62 0.86 5.45; Ir 1.61 -5.34 1.78; Ir 0.57 2.09 -5.64; Ir -3.88 4.17 -2.09; Ir -3.87 2.37 -4.10; Ir 3.82 -4.19 2.86; Ir -1.64 5.36 -3.07; Ir -2.82 3.82 4.40; Ir -1.67 3.57 -5.14; Ir 1.61 -4.49 4.39; Ir 2.79 -2.07 -5.63; Ir -2.82 -0.61 5.96; Ir -2.80 5.60 2.36; Ir 2.80 -5.61 -2.58; Ir 2.77 0.59 -6.18; Ir -0.59 -2.10 6.45; Ir 4.99 0.90 -4.64; Ir -1.66 -0.90 -6.66; Ir -2.82 -3.29 5.45; Ir -0.60 0.56 6.99; Ir 1.62 3.52 5.95; Ir 3.84 -0.61 5.95; Ir -3.87 -2.07 -5.63; Ir -5.04 -1.81 4.91; Ir -2.81 2.05 6.44; Ir -3.89 0.59 -6.18; Ir -1.67 -3.56 -6.18; Ir 3.83 -3.29 5.44; Ir 2.79 -4.73 -5.14; Ir -1.66 1.77 -7.17; Ir 0.56 -2.38 -7.17; Ir 1.63 -0.93 7.47; Ir 0.55 0.29 -7.71; Ir 3.85 2.05 6.44; Ir 2.79 3.27 -6.65; Ir 1.62 -3.60 6.98; Ir -0.59 3.22 7.47; Ir 1.64 1.74 7.98; Ir -3.88 3.25 -6.66; Ir 0.55 2.96 -8.21; Ir 2.77 -1.19 -8.21; Ir -2.81 -2.41 7.98; Ir -2.82 4.71 6.98; Ir 5.00 1.78 -7.17; Ir -2.81 0.27 8.52; Ir -5.03 -0.93 7.47; Ir 2.77 -3.86 -7.71; Ir -1.67 4.45 -7.71; Ir -0.58 -1.21 9.02; Ir -3.89 -1.19 -8.21; Ir 3.86 -2.41 7.98; Ir 2.76 1.47 -8.74; Ir -1.68 -2.68 -8.74; Ir 3.85 0.27 8.52; Ir -0.59 -3.89 8.51; Ir -1.68 -0.02 -9.24; Ir -0.59 1.45 9.55; Ir -3.90 1.47 -8.74; Ir 0.55 -1.49 -9.74; Ir -2.80 2.94 9.02; Ir 1.63 -2.70 9.55; Ir 0.54 -4.17 -9.24; Ir 1.63 -0.03 10.05; Ir -1.67 2.66 -9.74; Ir 0.51 1.17 -10.25; Ir 4.98 -0.02 -9.23; Ir 1.64 -5.36 9.02; Ir -0.59 4.12 10.05; Ir 1.64 2.65 10.55; Ir -2.80 -1.50 10.55; Ir 2.73 -2.98 -10.25; Ir 2.74 -0.38 -10.81; Ir 3.86 -1.50 10.55; Ir -2.81 5.61 9.55; Ir 0.52 3.77 -10.81; Ir -0.60 -2.98 11.06; Ir -2.82 1.17 11.06; Ir -3.92 -0.38 -10.81; Ir 3.85 -4.18 10.05; Ir -1.57 -1.63 -11.32; Ir 2.76 -5.64 -9.74; Ir -0.59 -0.38 11.62; Ir -1.71 5.32 -10.25; Ir 3.84 1.17 11.06; Ir -1.74 0.88 -11.68; Ir 2.87 2.52 -11.32; Ir 0.48 -3.27 -11.68; Ir -3.79 2.52 -11.32; Ir 1.76 -1.63 12.13; Ir -0.46 2.52 12.13; Ir -2.81 3.77 11.62; Ir 1.63 -4.53 11.62; Ir 1.59 0.88 12.49; Ir 4.92 0.88 -11.68; Ir -4.90 -1.63 12.13; Ir -2.85 -3.27 12.49; Ir 3.81 -3.27 12.49"}, "run_times": ["relaxations with the learned potential PET-MAD, which propose the guest's sites, 3 runs (108 to 144 atoms): 138 to 418 s each on 16 vCPUs (AMD EPYC).", "r²SCAN relaxation, 3 runs (108 to 109 atoms): 135 to 470 s each on 8 vCPUs (AMD EPYC).", "r²SCAN single point, with a search for lower electronic states, in the DFT code, 2 runs (108 to 144 atoms): 302 to 1,833 s each on 16 vCPUs (AMD EPYC).", "r²SCAN single point, with a search for lower electronic states, in the DFT code, 3 runs (108 to 144 atoms): 38 to 102 s each on one H200.", "PBEsol stresses of the perfect crystal, for its lattice, in the DFT code (1 atoms): 5 s on 16 vCPUs (AMD EPYC).", "PBEsol single point, with a search for lower electronic states, in the DFT code, 2 runs (108 atoms): 139 to 197 s each on 8 vCPUs (AMD EPYC).", "RPBE stresses of the perfect crystal, for its lattice, in the DFT code (1 atoms): 5 s on 16 vCPUs (AMD EPYC).", "RPBE single point, with a search for lower electronic states, in the DFT code, 2 runs (108 atoms): 145 to 190 s each on 8 vCPUs (AMD EPYC).", "r²SCAN relaxation, 10 runs (144 to 145 atoms): 478 to 2,266 s each on 16 vCPUs (AMD EPYC, Intel Xeon).", "r²SCAN relaxation, 7 runs (144 to 145 atoms): 19 to 34 s each on one H100.", "r²SCAN single point, with a search for lower electronic states, in the DFT code, 9 runs (144 to 145 atoms): 59 to 110 s each on one H100.", "PBEsol single point, with a search for lower electronic states, in the DFT code, 3 runs (144 atoms): 22 to 36 s each on one H100.", "PBEsol single point, with a search for lower electronic states, in the DFT code, 2 runs (144 atoms): 26 to 38 s each on one H200.", "RPBE single point, with a search for lower electronic states, in the DFT code, 3 runs (144 atoms): 31 to 41 s each on one H100.", "RPBE single point, with a search for lower electronic states, in the DFT code, 2 runs (144 atoms): 22 to 40 s each on one H200.", "r²SCAN relaxation (144 atoms): 23 s on one H200."]}